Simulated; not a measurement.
{"formula": "Sr4PbCl10", "space_group": "I4/m", "property": "Bader charges", "method": {"name": "r²SCAN+rVV10, with Bader's analysis of the density", "program": "our DFT code", "known_error": "In our tests on over 100 crystals, our DFT code's and VASP's mean charges of an element differed by 0.01 e in the median, and by about 0.3 e at most, in perchlorates, where our DFT code's match a calculation with all the electrons."}, "notes": ["A Bader charge is not an oxidation state: in a salt it's usually smaller, and in an alloy it also counts how the atoms share the space.", "Our own script averages the atoms' charges, and gives any maximum of the density on a bond between two like atoms of a non-metal or metalloid to those atoms.", "The values leave out spin–orbit coupling.", "The remaining notes are on the crystal's structure and ground state.", "Without spin–orbit coupling, the gap in r²SCAN+rVV10 of a halide of Tl or Pb is typically about 10% too narrow.", "With spin–orbit coupling a gap in r²SCAN+rVV10 is usually too narrow, so it needn't be nearer the real one than the gap without."], "values": {"mean_charges_e": {"Sr": 1.65, "Pb": 1.39, "Cl": -0.8}, "mean_basin_volumes_Å3": {"Sr": 18.6, "Pb": 23.3, "Cl": 31.2}}, "structure": {"cell": {"a": 10.991, "c": 6.952}, "sites": [["Sr", "8h", 0.2, 0.4002, 0], ["Pb", "2a", 0, 0, 0], ["Cl", "4d", 0, 0.5, 0.25], ["Cl", "16i", 0.1002, 0.2002, 0.2502]], "relaxed_in": "r²SCAN+rVV10", "starting_structure": "a guess, made by putting other elements into another crystal's structure, and relaxing or resizing it with learned potentials"}, "ground_state": {"method": "r²SCAN+rVV10", "program": "our DFT code", "energy_above_hull_meV_per_atom": 13, "magnetic_order": "none"}, "notes_on_the_results": {"notes": ["The basins leave out 2% of the cell, where the density is under 0.001 electrons per bohr³."]}, "run_times": {"this_property": ["Our DFT code, r²SCAN+rVV10 single point with Bader charges (15 atoms, 96 k-points): 61 s on 4 vCPUs (Intel Xeon)."]}}